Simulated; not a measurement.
{"material": "amorphous Ge₁₆Sb₇S₇₇", "family": "chalcogenide glasses", "design": {"Ge": 16, "As": 0, "Sb": 7, "Si": 0, "Ga": 0, "chalcogens": {"S": 100}}, "nominal_atomic_percent": {"Ge": 16, "Sb": 7, "S": 77.0}, "method": "One small cell of this glass, which a learned potential quenched from the melt. r²SCAN-D3 in the DFT code relaxed the atoms without spin, in a cell whose volume the potential had set, and HSE06 was run on the result. A gap lies between a cell's highest filled and lowest empty levels at Γ. The gap without tail states leaves about four orbitals per hundred atoms out of each band. The formation energy is from the elements' crystals, with no correction. The quench is many orders of magnitude faster than any real melt's, and the glass has no hydrogen or pores, so a deposited film may be denser or lighter. This composition may crystallise or unmix when it is really melted. In tests r²SCAN-D3 lowered the potential's resting cells by 20 to 75 meV/atom, so the potential's structures are approximate.", "check_against_measurements": "None of these values has been checked against measurements.", "atoms_in_the_cell": {"Ge": 13, "S": 61, "Sb": 4}, "shows_crystalline_order": false, "formation_energy_ev_per_atom": -0.139, "relaxation": {"converged": true, "steps": 26, "energy_change_ev": -1.967, "largest_force_left_ev_per_angstrom": 0.05}, "structure_from_the_learned_potential": {"cubic_cell_side_angstrom": 13.072, "positions_angstrom": {"Ge": [[11.674, 1.368, 9.833], [12.663, 10.826, 9.407], [3.54, 8.527, 6.167], [11.47, 2.676, 2.66], [9.099, 10.741, 4.449], [0.909, 4.747, 4.01], [6.373, 8.654, 12.172], [4.248, 2.398, 12.238], [2.866, 0.182, 1.319], [1.458, 10.629, 6.392], [5.614, 5.431, 12.437], [2.935, 4.666, 1.273], [10.055, 3.709, 9.174]], "S": [[10.204, 10.759, 2.472], [10.443, 2.733, 11.122], [7.458, 0.135, 12.167], [4.106, 7.421, 4.282], [3.218, 11.249, 0.265], [1.749, 5.241, 6.053], [4.525, 8.958, 2.97], [7.282, 3.802, 5.716], [4.893, 7.69, 7.747], [10.728, 1.983, 7.884], [5.34, 4.462, 5.499], [1.853, 6.639, 1.262], [2.512, 3.805, 12.331], [4.708, 1.447, 1.131], [11.326, 5.566, 8.953], [7.448, 6.688, 12.245], [6.879, 9.924, 0.896], [11.139, 5.283, 0.518], [10.495, 8.74, 2.206], [8.216, 13.026, 10.252], [6.664, 8.479, 6.999], [10.695, 6.597, 10.619], [9.842, 12.363, 5.816], [1.376, 8.425, 6.768], [12.026, 0.535, 2.804], [1.053, 11.971, 8.147], [12.129, 6.253, 12.054], [0.644, 6.703, 2.93], [11.955, 3.88, 4.482], [6.897, 0.816, 8.94], [5.116, 5.117, 1.518], [8.628, 0.846, 2.07], [0.073, 10.353, 12.726], [0.707, 2.061, 9.932], [4.141, 8.357, 12.335], [9.54, 10.156, 8.523], [1.08, 1.038, 0.342], [3.914, 0.809, 10.744], [3.666, 10.742, 5.962], [2.774, 12.874, 3.482], [4.389, 3.707, 7.194], [1.613, 10.18, 0.989], [6.486, 8.594, 2.398], [7.92, 4.336, 8.859], [6.967, 11.348, 4.261], [11.437, 9.452, 8.108], [9.228, 0.35, 0.198], [12.387, 3.665, 0.838], [2.472, 3.385, 6.591], [9.214, 2.8, 2.426], [0.03, 11.183, 4.811], [9.232, 8.617, 5.201], [6.019, 3.498, 11.422], [11.468, 12.328, 10.586], [2.276, 3.343, 2.951], [10.866, 8.021, 4.101], [8.182, 5.134, 6.964], [4.007, 6.569, 11.321], [6.5, 12.463, 7.532], [6.819, 9.811, 10.358], [0.715, 9.538, 10.926]], "Sb": [[8.107, 8.177, 9.039], [7.624, 0.294, 5.485], [0.657, 0.489, 4.564], [1.589, 0.109, 11.181]]}}, "structure_relaxed_by_dft": {"cubic_cell_side_angstrom": 13.072, "positions_angstrom": {"Ge": [[11.776, 1.338, 9.69], [12.51, 10.865, 9.219], [3.583, 8.672, 6.377], [11.372, 2.399, 2.193], [9.368, 10.598, 4.4], [0.644, 4.453, 4.017], [6.733, 8.718, 12.588], [4.333, 2.531, 12.415], [2.779, 0.196, 1.33], [1.367, 10.506, 6.308], [5.751, 5.54, 12.772], [2.893, 4.828, 1.435], [10.208, 3.698, 9.124]], "S": [[10.483, 10.374, 2.432], [10.662, 2.726, 11.063], [6.992, 0.003, 11.899], [3.814, 7.593, 4.369], [3.375, 11.378, 0.219], [0.954, 4.6, 6.273], [4.277, 8.989, 3.012], [7.038, 3.772, 5.801], [4.854, 8.031, 8.086], [10.852, 2.046, 7.751], [5.393, 4.966, 5.48], [1.388, 6.488, 1.36], [2.646, 3.986, 12.468], [4.622, 1.471, 1.271], [11.523, 5.523, 8.95], [7.652, 6.697, 12.85], [6.926, 9.964, 1.392], [11.226, 5.239, 0.65], [10.229, 8.335, 2.163], [7.972, 1.035, 10.269], [6.613, 8.951, 7.435], [10.689, 6.461, 10.589], [10.367, 12.161, 5.666], [1.424, 8.382, 6.969], [11.847, 0.222, 2.281], [0.853, 12.002, 7.904], [11.946, 6.42, 12.243], [0.626, 6.572, 3.261], [11.771, 3.315, 4.189], [6.711, 1.062, 8.725], [4.999, 5.434, 1.797], [8.356, 0.792, 1.758], [0.114, 10.527, 12.587], [0.82, 1.905, 9.707], [4.526, 8.449, 12.286], [9.435, 10.176, 8.163], [1.119, 0.985, 0.123], [4.017, 1.218, 10.676], [3.562, 10.856, 5.999], [2.486, 12.992, 3.473], [4.121, 4.794, 7.101], [1.747, 10.134, 0.634], [6.384, 8.639, 2.818], [8.109, 4.432, 8.862], [7.316, 11.464, 4.376], [11.338, 9.475, 7.878], [8.581, 12.727, 0.045], [12.544, 3.582, 0.686], [2.596, 3.463, 6.707], [9.199, 2.653, 1.6], [0.068, 10.649, 4.517], [9.216, 8.458, 5.135], [6.276, 3.548, 11.97], [11.27, 12.333, 10.355], [2.363, 3.427, 3.092], [10.742, 7.634, 4.008], [8.354, 4.941, 6.858], [4.51, 6.656, 11.282], [6.935, 12.421, 7.578], [7.762, 9.86, 11.008], [0.251, 9.446, 10.795]], "Sb": [[8.222, 8.28, 9.186], [8.193, 0.271, 5.689], [0.127, 0.055, 4.331], [1.859, 0.09, 11.036]]}}, "run_times": ["a learned potential's quench at 0.5 K/ps in LAMMPS, 4 melts to a run, 4 runs (400 atoms): 5,430 to 7,356 s each on 4 vCPUs (AMD EPYC).", "a learned potential's quench of 6 small cells in LAMMPS (81 atoms): 241 s on 4 vCPUs (AMD EPYC).", "r²SCAN-D3 relaxation, 6 runs (78 to 82 atoms): 159 to 489 s each on 16 vCPUs (AMD EPYC, Intel Xeon).", "r²SCAN-D3 single point, 6 runs (78 to 82 atoms): 7 to 21 s each on 16 vCPUs (AMD EPYC, Intel Xeon).", "HSE06 single point, 6 runs (78 to 82 atoms): 15 to 44 s each on 16 vCPUs (AMD EPYC, Intel Xeon)."]}